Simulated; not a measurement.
{"series": "Local modes of C_i–H_i in silicon, by charge", "what_changes": "the charge", "about": "These values are gathered from the members' own records, and the series may have further members that aren't given here. A pair of members is compared in the methods that have both. The methods disagree on it if two put it in opposite orders, each by more than any stated margin, and it's otherwise too close to tell if one is within that margin. Signs are counted likewise. A percentage is null where the mean size is within the margin. Agreement between methods doesn't show that they're right.", "quantities": [{"quantity": "the harmonic wavenumber of the highest local vibrational mode of the defect's light atoms and their neighbours, in cm⁻¹", "methods_and_checks": ["Plane-wave PAW DFT in VASP, by finite displacements, in cells of 64 to 224 sites. Each method relaxes the defect itself, on one fixed lattice. A mode counts as local only outside the host's phonon bands, so a defect with none may still vibrate faster than one whose mode lies in a gap between them. Another method's value is for the mode that is highest in r²SCAN, though it may not be that method's own highest. It's r²SCAN's value times their ratio, which may be from a smaller cell or fewer k-points. A small v is a vacancy. For modes of H, r²SCAN passed a check against 43 measured lines, mostly stretches, in Si, Ge, III–V and II–VI compounds and oxides. Taking the anharmonic fundamental where one is given, it was 3.3% off on average and 12% at worst, and its changes between defects in one host were 15% off, with the right sign in all 61 that were over 3%. Ten of those stretches have only a harmonic value, which was 5% too high on average. With the same anharmonic shifts, HSE06 was about 4% off (mostly too high), PBEsol 6% (mostly too low) and RPBE 3%."], "members": [{"member": "-1", "note": "In r²SCAN it lies 464% above the host's phonon bands. The light atom with the largest share is H (93%), which is nearest to C at 1.10 Å.", "r²SCAN": 2926.0, "HSE06": 2939.0, "PBEsol": 2778.0, "RPBE": 2844.0}, {"member": "0", "note": "In r²SCAN it lies 467% above the host's phonon bands. The light atom with the largest share is H (93%), which is nearest to C at 1.10 Å.", "r²SCAN": 2946.0, "HSE06": 2953.0, "PBEsol": 2802.0, "RPBE": 2867.0}, {"member": "+1", "note": "In r²SCAN it lies 469% above the host's phonon bands. The light atom with the largest share is H (93%), which is nearest to C at 1.10 Å.", "r²SCAN": 2956.0, "HSE06": 2966.0, "PBEsol": 2811.0, "RPBE": 2878.0}], "agreement": {"margin": 10.0, "all methods": {"on_each_member's_sign": {"agree": 3, "disagree": 0}, "on_each_pair's_order": {"agree": 2, "disagree": 0, "too_close_to_tell": 1}}, "HSE06 against r²SCAN": {"on_each_member's_sign": {"agree": 3, "disagree": 0}, "on_each_pair's_order": {"agree": 2, "disagree": 0, "too_close_to_tell": 1}, "mean_difference": 10.0, "mean_absolute_difference_as_percent_of_the_mean_size": 0.3, "mean_absolute_difference_in_changes_between_members_as_percent_of_their_mean_size": 20.0}, "PBEsol against r²SCAN": {"on_each_member's_sign": {"agree": 3, "disagree": 0}, "on_each_pair's_order": {"agree": 2, "disagree": 0, "too_close_to_tell": 1}, "mean_difference": -146.0, "mean_absolute_difference_as_percent_of_the_mean_size": 5.0, "mean_absolute_difference_in_changes_between_members_as_percent_of_their_mean_size": 13.3}, "RPBE against r²SCAN": {"on_each_member's_sign": {"agree": 3, "disagree": 0}, "on_each_pair's_order": {"agree": 2, "disagree": 0, "too_close_to_tell": 1}, "mean_difference": -79.7, "mean_absolute_difference_as_percent_of_the_mean_size": 2.7, "mean_absolute_difference_in_changes_between_members_as_percent_of_their_mean_size": 13.3}}}]}